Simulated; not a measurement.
{"formula": "Ca4Al3Ge", "space_group": "Pmm2", "property": "orbital make-up of the electronic states", "method": {"name": "r²SCAN, with Löwdin's projections of the states", "program": "our DFT code", "known_error": "In our tests on 61 crystals, our DFT code and VASP agreed within 0.05 eV on a centre and 1 point on a share nine times in ten, but another choice of orbitals often changes a share by 10 to 60% of itself, and typically moves a centre by 0.1 eV, or by 0.3 for an early metal's d and 0.7 for a metal's p."}, "notes": ["Our DFT code projects the states on free atoms' orbitals, made orthogonal by Löwdin's method, and our own script averages over energy, so counts and shares are approximate.", "A shell's centre is the mean energy of the middle 80% of its filled states, over all its element's atoms, and its marks are the means around their 10% and 90% points. Its count includes its share of the bonds, so a formally empty shell has one too.", "Energies are from the Fermi level, and states are counted down to −17 eV. A shell may have gaps between its marks, so its centre is a mean and needn't be a level. Weight in a distant band can pull a mark far out, and the centre too.", "Densities of states are of both spins, and are converged to about 5%, except beside narrow peaks and in dips. Those at the Fermi level are averaged over about 0.1 eV, so beside a steep edge they take in its tail.", "The rest of the states lies in shells that aren't named, such as most elements' outer s, or in no orbital, as between the atoms. Most metals' empty p shells aren't projected on, so their neighbours' counts and shares take in part of that weight.", "The empty d shell of Ca is projected on for the shares, and not for the counts.", "The d shell of Ca is wide enough to take in part of the neighbours' states, so its weight at the Fermi level can be too high."], "values": {"filled_shells": {"Al 3p": {"electrons_per_atom": 2.9, "centre_eV": -1.62, "lower_mark_eV": -4.8, "upper_mark_eV": -0.3}, "Ge 4s": {"electrons_per_atom": 1.5, "centre_eV": -8.28, "lower_mark_eV": -9.2, "upper_mark_eV": -4.0}, "Ge 4p": {"electrons_per_atom": 3.8, "centre_eV": -2.06, "lower_mark_eV": -4.6, "upper_mark_eV": -0.7}}, "states_at_the_fermi_level_per_eV_per_atom": 0.57, "mean_states_per_eV_per_atom_in_ranges_from_the_fermi_level": {"−1.5 to 0 eV": 0.64, "−0.3 to 0 eV": 0.62, "0 to 0.3 eV": 0.46, "0 to 1.5 eV": 0.53}, "shares_at_the_fermi_level_percent": {"Al 3p": 49, "Ca 3d": 37, "Ge 4p": 6, "the rest": 8}, "states_at_the_fermi_level_per_eV_per_atom_of_its_element": {"Ca 3d": 0.42, "Al 3p": 0.74, "Ge 4s": 0.013, "Ge 4p": 0.28}}, "structure": {"cell": {"a": 4.306, "b": 4.489, "c": 11.353}, "sites": [["Ca", "1a", 0, 0, 0], ["Ca", "1b", 0, 0.5, 0.4967], ["Ca", "1c", 0.5, 0, 0.2776], ["Ca", "1d", 0.5, 0.5, 0.7889], ["Al", "1a", 0, 0, 0.7065], ["Al", "1b", 0, 0.5, 0.2019], ["Al", "1c", 0.5, 0, 0.577], ["Ge", "1d", 0.5, 0.5, 0.07]], "relaxed_in": "r²SCAN", "starting_structure": "a guess, made by putting other elements into a known structure and scaling its cell"}, "ground_state": {"method": "r²SCAN", "program": "our DFT code", "energy_above_hull_meV_per_atom": 80, "magnetic_order": "none"}, "notes_on_the_results": {"notes": ["Within 1.5 eV of the Fermi level the density of states, per eV and atom and averaged over about 0.1 eV, is highest (0.81) at −0.80 eV. It stays above half of that from −1.73 to +0.23 eV, which reaches beyond those 1.5 eV. Within 1.5 eV of the Fermi level it is lowest (0.36) at +0.45 eV."]}, "run_times": {"this_property": ["Our DFT code, r²SCAN single point with density of states, 2 runs (8 atoms, 192 k-points, 1,350-point k-mesh for the density of states): 25 to 28 s each on 16 vCPUs (AMD EPYC).", "Of these, the runs added for the analysis of the shells (methods run: r²SCAN) used 6.7 vCPU-minutes.", "Of these, the runs added for the analysis of the Fermi level (methods run: r²SCAN) used 7.5 vCPU-minutes.", "A calculation may also rest on runs that weren't added for it."]}}